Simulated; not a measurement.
{"material": "Fm-3m LiCl(100) on P2₁/m HfSe₃(001)", "family": "junctions of semiconductors and insulators", "design": {"substrate": "HfSe3", "film": "LiCl", "fit": 1}, "method": "One abrupt interface between two stoichiometric slabs in vacuum, at 0 K, with the film strained to the substrate. Each crystal was relaxed beforehand in r²SCAN+rVV10 in VASP. The learned potential PET-MAD ranked its faces and endings, and with D3 chose the arrangement, and but for a ferromagnet set the film's thinning and inner displacements and each slab's far face, which DFT holds as they are. r²SCAN+rVV10 in our DFT code (PAW, 480 eV, dipole correction) relaxed up to 6 Å on each side of the interface, and the same atoms of each slab alone, for up to three pairs of endings. The values are those of the pair with the highest work of separation less what its two cuts cost in the potential. Band edges are those of the unstrained bulk crystals in HSE06, plus any spin–orbit shift from r²SCAN in VASP, lined up by the atoms' potentials in each slab's middle, and followed to the interface along any field there.", "check_against_measurements": {"summary": "The valence offsets were compared with published measurements on 103 pairs, whatever face was measured, and the conduction offsets on 40, many of them derived from measured gaps. They were 0.91 and 0.93 eV off (root mean square). Half of the valence offsets were within 0.38 eV, but 19 missed by over 1 eV, and the worst by 3.9 eV. Sorted afterwards, those with a face that is said to be made neutral by a partly filled plane, or with a warning of a field, did no better than predicting no change, and those with a gap of over 6 eV were about 1.2 eV off. The work and the dipole are unchecked. About a fifth of the library was added after this comparison: most of its magnets, ordered alloys and semimetals, every crystal of over 24 atoms, and those with Pr, Nd or a noble gas.", "properties": {"valence offset": {"bar": "missed, with a mean error in a change of 0.92 eV, against a bar of 0.35 and 1.76 for predicting no change", "least_change_taken_as_resolved": "0.95 eV"}, "conduction offset": {"bar": "missed, with a mean error in a change of 0.70 eV, against a bar of 0.35 and 1.42 for predicting no change", "least_change_taken_as_resolved": "0.95 eV"}}}, "known_limit": "Our DFT code often warns that a k-mesh, which is shifted off Γ, lacks the crystal's symmetry. For 107 bulk crystals with that warning, the HSE06 gaps were within 0.1 eV of VASP's. Its effect on the slabs is untested.", "warnings": ["Nothing tests whether the two crystals would react, or whether this interface could be grown. Other faces, endings or oxygen contents can give very different values."], "substrate": {"formula": "HfSe3", "space_group": "P2_1/m", "lattice_lengths_A": [5.377, 3.723, 9.495], "face": "(001)", "cells_in_the_ending": 1, "outer_planes_before_relaxing": "Se₂, Hf at 1.6 Å, Se at 2.6 Å", "hse06_gap_eV": 0.83, "spin_orbit_coupling_included": true, "bare_ionisation_energy_eV": 5.65, "bare_electron_affinity_eV": 4.82}, "film": {"formula": "LiCl", "space_group": "Fm-3m", "lattice_lengths_A": [5.083, 5.083, 5.083], "face": "(100)", "cells_in_the_ending": 1, "outer_planes_before_relaxing": "LiCl, LiCl at 2.5 Å", "hse06_gap_eV": 7.89, "spin_orbit_coupling_included": false, "bare_ionisation_energy_eV": 7.88, "bare_electron_affinity_eV": -0.01}, "fit": "3 cells of LiCl(100) on 2 of HfSe₃(001), with [011] along [010], in 40.0 Å² and 96 atoms; the film is strained by +3.6% and −0.3% in the plane and −0.9% along its normal", "values": {"valence_offset_eV": -2.01, "conduction_offset_eV": 5.05, "work_of_separation_J_per_m2": 0.27, "shortest_distance_across_A": 3.19, "interface_dipole_eV": 0.22, "alignment": "straddling (type I), with the lower conduction edge in HfSe₃ and the higher valence edge in HfSe₃"}, "standard_errors": {}, "definitions": {"valence_offset_eV": "The film's valence edge less the substrate's.", "conduction_offset_eV": "The film's conduction edge less the substrate's.", "work_of_separation_J_per_m2": "The energy to part the interface into two relaxed slabs, with the film still strained.", "shortest_distance_across_A": "The shortest distance between an atom of the substrate and one of the film.", "interface_dipole_eV": "How far joining raises the film's levels against the substrate's, from where a common vacuum level puts them."}, "search": ["the learned potential PET-MAD, with D3's dispersion, relaxed 32 placings, and has a work of separation of 0.30 J/m² for this one", "HfSe₃ ends, before relaxing and in one cell of its face, in Se₂, Hf at 1.6 Å, Se at 2.6 Å", "LiCl ends, before relaxing and in one cell of its face, in LiCl, LiCl at 2.5 Å"], "other_endings": [], "bonding": "shortest distance across 3.19 Å (Li–Se, the film's atom first); contacts within 1.17 times their covalent radii and 0.7 Å of both atoms' shortest: none", "structure": {"cell_A": [[3.723, 0.0, 0.0], [0.0, 10.753, 0.0], [0.0, 0.0, 60.48]], "symbols": "Se Se Hf Se Se Hf Se Se Se Se Hf Se Se Hf Se Se Se Se Hf Se Se Hf Se Se Se Se Hf Se Se Hf Se Se Se Se Hf Se Se Hf Se Se Se Se Hf Se Se Hf Se Se Li Cl Li Cl Li Cl Li Cl Li Cl Li Cl Li Cl Li Cl Li Cl Li Cl Li Cl Li Cl Li Cl Li Cl Li Cl Li Cl Li Cl Li Cl Li Cl Li Cl Li Cl Li Cl Li Cl Li Cl", "substrate_atoms": 48, "positions_from_the_learned_potential_A": [[0.93, 5.16, 7.35], [0.92, 2.14, 7.37], [2.79, 0.96, 8.97], [2.79, 3.65, 9.96], [0.93, 0.96, 10.94], [0.93, 3.65, 11.93], [2.79, 2.45, 13.53], [2.79, 4.82, 13.56], [0.93, 1.01, 16.77], [0.93, 3.38, 16.8], [2.79, 2.18, 18.4], [2.79, 4.88, 19.38], [0.93, 2.18, 20.36], [0.93, 4.88, 21.34], [2.79, 3.68, 22.94], [2.79, 0.67, 22.97], [0.93, 2.24, 26.18], [0.93, 4.61, 26.22], [2.79, 3.42, 27.81], [2.8, 0.73, 28.79], [0.93, 3.41, 29.79], [0.93, 0.74, 30.76], [2.8, 4.94, 32.42], [2.79, 1.88, 32.42], [0.93, 10.54, 7.35], [0.92, 7.52, 7.37], [2.79, 6.34, 8.97], [2.79, 9.03, 9.96], [0.93, 6.33, 10.94], [0.93, 9.02, 11.93], [2.79, 7.83, 13.53], [2.79, 10.19, 13.56], [0.93, 6.39, 16.77], [0.93, 8.75, 16.8], [2.79, 7.56, 18.4], [2.79, 10.25, 19.38], [0.93, 7.56, 20.36], [0.93, 10.25, 21.34], [2.79, 9.06, 22.94], [2.79, 6.05, 22.97], [0.93, 7.62, 26.18], [0.93, 9.99, 26.22], [2.79, 8.79, 27.81], [2.79, 6.1, 28.8], [0.93, 8.79, 29.77], [0.93, 6.09, 30.78], [2.8, 10.28, 32.3], [2.79, 7.29, 32.35], [0.93, 3.23, 52.96], [2.79, 5.02, 53.13], [2.8, 5.03, 50.61], [0.92, 3.22, 50.55], [0.92, 3.23, 48.06], [2.79, 5.02, 48.06], [2.79, 5.02, 45.54], [0.92, 3.23, 45.54], [0.92, 3.23, 43.02], [2.79, 5.02, 43.02], [2.79, 5.02, 40.51], [0.92, 3.23, 40.51], [0.92, 3.23, 37.96], [2.79, 5.01, 38.01], [2.78, 5.01, 35.58], [0.93, 3.23, 35.44], [0.93, 10.4, 52.96], [2.79, 1.43, 53.13], [2.8, 1.44, 50.61], [0.92, 10.39, 50.55], [0.92, 10.4, 48.06], [2.79, 1.43, 48.06], [2.79, 1.43, 45.54], [0.92, 10.4, 45.54], [0.92, 10.4, 43.02], [2.79, 1.43, 43.02], [2.79, 1.43, 40.51], [0.92, 10.4, 40.51], [0.92, 10.4, 37.96], [2.78, 1.43, 38.01], [2.76, 1.44, 35.58], [0.92, 10.39, 35.45], [0.93, 6.81, 52.96], [2.79, 8.6, 53.13], [2.8, 8.61, 50.61], [0.92, 6.81, 50.55], [0.92, 6.81, 48.06], [2.79, 8.6, 48.06], [2.79, 8.6, 45.54], [0.92, 6.81, 45.54], [0.92, 6.81, 43.02], [2.79, 8.6, 43.02], [2.79, 8.6, 40.51], [0.92, 6.81, 40.51], [0.92, 6.81, 37.96], [2.79, 8.61, 38.02], [2.77, 8.6, 35.61], [0.93, 6.81, 35.48]], "relaxed_positions_A": [[0.93, 5.16, 7.35], [0.92, 2.14, 7.37], [2.79, 0.96, 8.97], [2.79, 3.65, 9.96], [0.93, 0.96, 10.94], [0.93, 3.65, 11.93], [2.79, 2.45, 13.53], [2.79, 4.82, 13.56], [0.93, 1.01, 16.77], [0.93, 3.38, 16.8], [2.79, 2.18, 18.4], [2.79, 4.88, 19.38], [0.93, 2.18, 20.36], [0.93, 4.88, 21.34], [2.79, 3.68, 22.94], [2.79, 0.67, 22.97], [0.93, 2.24, 26.18], [0.93, 4.61, 26.22], [2.79, 3.42, 27.81], [2.79, 0.73, 28.79], [0.93, 3.42, 29.79], [0.93, 0.73, 30.75], [2.79, 4.93, 32.41], [2.79, 1.89, 32.41], [0.93, 10.54, 7.35], [0.92, 7.52, 7.37], [2.79, 6.34, 8.97], [2.79, 9.03, 9.96], [0.93, 6.33, 10.94], [0.93, 9.02, 11.93], [2.79, 7.83, 13.53], [2.79, 10.19, 13.56], [0.93, 6.39, 16.77], [0.93, 8.75, 16.8], [2.79, 7.56, 18.4], [2.79, 10.25, 19.38], [0.93, 7.56, 20.36], [0.93, 10.25, 21.34], [2.79, 9.06, 22.94], [2.79, 6.05, 22.97], [0.93, 7.62, 26.18], [0.93, 9.99, 26.22], [2.79, 8.79, 27.81], [2.79, 6.1, 28.8], [0.93, 8.79, 29.77], [0.93, 6.1, 30.76], [2.8, 10.28, 32.31], [2.79, 7.29, 32.35], [0.93, 3.23, 52.98], [2.79, 5.02, 53.15], [2.8, 5.03, 50.64], [0.92, 3.23, 50.57], [0.92, 3.23, 48.08], [2.79, 5.02, 48.08], [2.79, 5.02, 45.57], [0.92, 3.23, 45.57], [0.92, 3.23, 43.05], [2.79, 5.02, 43.05], [2.79, 5.02, 40.53], [0.92, 3.23, 40.53], [0.92, 3.23, 37.98], [2.79, 5.02, 38.03], [2.78, 5.01, 35.6], [0.92, 3.23, 35.47], [0.93, 10.4, 52.98], [2.79, 1.43, 53.15], [2.8, 1.44, 50.64], [0.92, 10.39, 50.57], [0.92, 10.4, 48.08], [2.79, 1.44, 48.08], [2.79, 1.44, 45.57], [0.92, 10.4, 45.57], [0.92, 10.4, 43.05], [2.79, 1.44, 43.05], [2.79, 1.44, 40.53], [0.92, 10.4, 40.53], [0.92, 10.4, 37.98], [2.78, 1.44, 38.02], [2.77, 1.45, 35.6], [0.92, 10.4, 35.47], [0.93, 6.82, 52.98], [2.79, 8.6, 53.15], [2.8, 8.61, 50.64], [0.92, 6.81, 50.57], [0.92, 6.81, 48.08], [2.79, 8.6, 48.08], [2.79, 8.6, 45.57], [0.92, 6.81, 45.57], [0.92, 6.81, 43.05], [2.79, 8.6, 43.05], [2.79, 8.6, 40.53], [0.92, 6.81, 40.53], [0.92, 6.81, 37.99], [2.79, 8.6, 38.03], [2.77, 8.6, 35.62], [0.92, 6.81, 35.49]], "largest_force_eV_per_A": 0.015}, "run_times": ["structure search with the learned potential PET-MAD and D3 (96 atoms): 135 s on 16 vCPUs (AMD EPYC).", "r²SCAN+rVV10 potentials and edges of a bulk crystal in our DFT code, 2 runs (2 to 8 atoms): 6 to 7 s each on 16 vCPUs (AMD EPYC).", "HSE06 band edges of a bulk crystal in our DFT code, 2 runs (2 to 8 atoms): 4 to 15 s each on 16 vCPUs (AMD EPYC).", "r²SCAN+rVV10 relaxation of a slab in our DFT code, 3 runs (48 to 96 atoms): 24 to 145 s each on 16 vCPUs (AMD EPYC).", "r²SCAN+rVV10 single point of a slab in our DFT code, 3 runs (48 to 96 atoms): 14 to 103 s each on 16 vCPUs (AMD EPYC)."]}